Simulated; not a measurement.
{"material": "F-43m GaN(110) on P4₂/mnm MgF₂(100)", "family": "junctions of semiconductors and insulators", "design": {"substrate": "MgF2", "film": "GaN F-43m", "fit": 1}, "method": "One abrupt interface between two stoichiometric slabs in vacuum, at 0 K, with the film strained to the substrate. Each crystal was relaxed beforehand in r²SCAN+rVV10 in VASP. The learned potential PET-MAD ranked its faces and endings, and with D3 chose the arrangement, and but for a ferromagnet set the film's thinning and inner displacements and each slab's far face, which DFT holds as they are. r²SCAN+rVV10 in our DFT code (PAW, 480 eV, dipole correction) relaxed up to 6 Å on each side of the interface, and the same atoms of each slab alone, for up to three pairs of endings. The values are those of the pair with the highest work of separation less what its two cuts cost in the potential. Band edges are those of the unstrained bulk crystals in HSE06, plus any spin–orbit shift from r²SCAN in VASP, lined up by the atoms' potentials in each slab's middle, and followed to the interface along any field there.", "check_against_measurements": {"summary": "The valence offsets were compared with published measurements on 103 pairs, whatever face was measured, and the conduction offsets on 40, many of them derived from measured gaps. They were 0.91 and 0.93 eV off (root mean square). Half of the valence offsets were within 0.38 eV, but 19 missed by over 1 eV, and the worst by 3.9 eV. Sorted afterwards, those with a face that is said to be made neutral by a partly filled plane, or with a warning of a field, did no better than predicting no change, and those with a gap of over 6 eV were about 1.2 eV off. The work and the dipole are unchecked. About a fifth of the library was added after this comparison: most of its magnets, ordered alloys and semimetals, every crystal of over 24 atoms, and those with Pr, Nd or a noble gas.", "properties": {"valence offset": {"bar": "missed, with a mean error in a change of 0.92 eV, against a bar of 0.35 and 1.76 for predicting no change", "least_change_taken_as_resolved": "0.95 eV"}, "conduction offset": {"bar": "missed, with a mean error in a change of 0.70 eV, against a bar of 0.35 and 1.42 for predicting no change", "least_change_taken_as_resolved": "0.95 eV"}}}, "known_limit": "Our DFT code often warns that a k-mesh, which is shifted off Γ, lacks the crystal's symmetry. For 107 bulk crystals with that warning, the HSE06 gaps were within 0.1 eV of VASP's. Its effect on the slabs is untested.", "warnings": ["Nothing tests whether the two crystals would react, or whether this interface could be grown. Other faces, endings or oxygen contents can give very different values."], "substrate": {"formula": "MgF2", "space_group": "P4_2/mnm", "lattice_lengths_A": [4.586, 4.586, 3.027], "face": "(100)", "cells_in_the_ending": 1, "outer_planes_before_relaxing": "F, Mg at 0.9 Å, F at 1.8 Å, F at 2.3 Å", "hse06_gap_eV": 9.63, "spin_orbit_coupling_included": false, "bare_ionisation_energy_eV": 11.62, "bare_electron_affinity_eV": 1.99}, "film": {"formula": "GaN", "space_group": "F-43m", "lattice_lengths_A": [4.497, 4.497, 4.497], "face": "(110)", "cells_in_the_ending": 1, "outer_planes_before_relaxing": "GaN, GaN at 1.6 Å", "hse06_gap_eV": 3.0, "spin_orbit_coupling_included": true, "bare_ionisation_energy_eV": 6.71, "bare_electron_affinity_eV": 3.71}, "fit": "1 cell of GaN(110) on 1 of MgF₂(100), with [1-10] along [001], in 13.9 Å² and 48 atoms; the film is strained by +2.0% and −4.8% in the plane and −0.1% along its normal", "values": {"valence_offset_eV": 4.03, "conduction_offset_eV": -2.6, "work_of_separation_J_per_m2": 2.39, "shortest_distance_across_A": 1.94, "interface_dipole_eV": -0.88, "alignment": "straddling (type I), with the lower conduction edge in GaN and the higher valence edge in GaN"}, "standard_errors": {}, "definitions": {"valence_offset_eV": "The film's valence edge less the substrate's.", "conduction_offset_eV": "The film's conduction edge less the substrate's.", "work_of_separation_J_per_m2": "The energy to part the interface into two relaxed slabs, with the film still strained.", "shortest_distance_across_A": "The shortest distance between an atom of the substrate and one of the film.", "interface_dipole_eV": "How far joining raises the film's levels against the substrate's, from where a common vacuum level puts them."}, "search": ["the learned potential PET-MAD, with D3's dispersion, relaxed 32 placings, and has a work of separation of 2.34 J/m² for this one", "MgF₂ ends, before relaxing and in one cell of its face, in F, Mg at 0.9 Å, F at 1.8 Å, F at 2.3 Å", "GaN ends, before relaxing and in one cell of its face, in GaN, GaN at 1.6 Å"], "other_endings": [], "bonding": "shortest distance across 1.94 Å (Ga–F, the film's atom first); contacts within 1.17 times their covalent radii and 0.7 Å of both atoms' shortest: Ga–F 7.2 per nm² at 1.94 Å, N–Mg 7.2 per nm² at 2.12 Å", "structure": {"cell_A": [[3.027, 0.0, 0.0], [0.0, 4.586, 0.0], [0.0, 0.0, 50.4]], "symbols": "F Mg F F Mg F F Mg F F Mg F F Mg F F Mg F F Mg F F Mg F Ga N Ga N Ga N Ga N Ga N Ga N Ga N Ga N Ga N Ga N Ga N Ga N", "substrate_atoms": 24, "positions_from_the_learned_potential_A": [[3.03, 1.64, 6.93], [1.51, 2.24, 7.91], [3.03, 3.31, 8.75], [1.51, 0.95, 9.37], [3.03, 0.0, 10.24], [1.51, 3.66, 11.13], [0.0, 1.37, 11.65], [1.51, 2.29, 12.55], [0.0, 3.2, 13.46], [1.51, 0.9, 13.94], [0.0, 0.0, 14.85], [1.51, 3.68, 15.75], [0.0, 1.39, 16.24], [1.51, 2.29, 17.14], [0.0, 3.2, 18.05], [1.51, 0.9, 18.53], [0.0, 0.0, 19.43], [1.51, 3.66, 20.32], [0.0, 1.35, 20.88], [1.51, 2.3, 21.74], [0.0, 3.27, 22.58], [1.51, 0.98, 23.24], [3.03, 0.0, 24.08], [1.51, 3.42, 24.72], [0.0, 4.29, 43.22], [1.52, 3.31, 43.47], [1.51, 2.2, 41.9], [0.0, 1.03, 41.85], [0.0, 4.49, 40.24], [1.51, 3.31, 40.27], [1.51, 2.21, 38.68], [3.03, 1.03, 38.68], [0.0, 4.5, 37.09], [1.51, 3.32, 37.09], [1.51, 2.21, 35.5], [3.03, 1.03, 35.5], [0.0, 4.5, 33.92], [1.51, 3.32, 33.92], [1.51, 2.21, 32.33], [3.03, 1.03, 32.33], [0.0, 4.5, 30.74], [1.51, 3.33, 30.75], [1.51, 2.21, 29.18], [3.03, 1.03, 29.15], [0.0, 4.5, 27.54], [1.51, 3.33, 27.6], [1.52, 2.1, 26.14], [0.0, 1.03, 25.94]], "relaxed_positions_A": [[3.03, 1.64, 6.93], [1.51, 2.24, 7.91], [3.03, 3.31, 8.75], [1.51, 0.95, 9.37], [3.03, 0.0, 10.24], [1.51, 3.66, 11.13], [0.0, 1.37, 11.65], [1.51, 2.29, 12.55], [0.0, 3.2, 13.46], [1.51, 0.9, 13.94], [0.0, 0.0, 14.85], [1.51, 3.68, 15.75], [0.0, 1.39, 16.24], [1.51, 2.29, 17.14], [0.0, 3.2, 18.05], [1.51, 0.9, 18.53], [0.0, 0.0, 19.43], [1.51, 3.65, 20.31], [0.0, 1.35, 20.87], [1.51, 2.31, 21.75], [0.0, 3.28, 22.57], [1.51, 0.97, 23.24], [3.03, 0.0, 24.09], [1.51, 3.41, 24.72], [0.0, 4.29, 43.23], [1.52, 3.31, 43.49], [1.52, 2.2, 41.92], [0.0, 1.03, 41.87], [0.0, 4.49, 40.26], [1.51, 3.31, 40.29], [1.51, 2.21, 38.7], [3.03, 1.03, 38.7], [0.0, 4.5, 37.11], [1.51, 3.32, 37.11], [1.51, 2.21, 35.52], [3.03, 1.03, 35.52], [0.0, 4.5, 33.93], [1.51, 3.32, 33.93], [1.51, 2.21, 32.34], [3.03, 1.03, 32.34], [0.0, 4.5, 30.75], [1.51, 3.32, 30.76], [1.51, 2.21, 29.19], [3.03, 1.02, 29.16], [0.0, 4.5, 27.55], [1.51, 3.33, 27.61], [1.51, 2.09, 26.14], [0.0, 1.02, 25.95]], "largest_force_eV_per_A": 0.05}, "run_times": ["structure search with the learned potential PET-MAD and D3 (48 atoms): 98 s on 16 vCPUs (AMD EPYC).", "r²SCAN+rVV10 potentials and edges of a bulk crystal in our DFT code, 2 runs (2 to 6 atoms): 3 to 6 s each on 16 vCPUs (AMD EPYC).", "HSE06 band edges of a bulk crystal in our DFT code, 2 runs (2 to 6 atoms): 4 to 5 s each on 16 vCPUs (AMD EPYC, Intel Xeon).", "r²SCAN+rVV10 relaxation of a slab in our DFT code, 3 runs (24 to 48 atoms): 26 to 53 s each on 16 vCPUs (AMD EPYC, Intel Xeon).", "r²SCAN+rVV10 single point of a slab in our DFT code, 3 runs (24 to 48 atoms): 11 to 47 s each on 16 vCPUs (AMD EPYC, Intel Xeon)."]}